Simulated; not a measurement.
{"series": "Adsorption of MoF6 on hydroxylated HfO₂, beyond DFT", "what_changes": "its form and face", "about": "These values are gathered from the members' own records, and the series may have further members that aren't given here. A pair of members is compared in the methods that have both. The methods disagree on it if two put it in opposite orders, each by more than any stated margin, and it's otherwise too close to tell if one is within that margin. Signs are counted likewise. A percentage is null where the mean size is within the margin. Agreement between methods doesn't show that they're right.", "quantities": [{"quantity": "adsorption energy, in eV", "methods_and_checks": ["Plane-wave PAW DFT, with one adsorbate in a periodic slab's cell. A learned potential proposed the poses, r²SCAN+rVV10 relaxed the best, and the other functionals took its lowest structure, which they relaxed again on metals and left as it was elsewhere, so another form may be lower in them. Each value is for the lowest structure found in which the adsorbate stays whole, counted from the clean slab and the free adsorbate, and is negative for binding. A member that reacted in every start, or in effect in its lowest structure, is missing. Reactions weren't searched for and no barrier was calculated, so a member with no remark on a lower product may be only metastable too. Members can also differ in their cell, as each one's coverage shows, and unlike surfaces in their slab's thickness and in how fully they're ended. The methods beyond DFT are single points on r²SCAN+rVV10's structures. The RPA takes the whole slab and PBEsol's orbitals, and rSE adds renormalised single excitations. A CCSD(T)-corrected value is RPA+rSE's on the slab, or failing that r²SCAN+rVV10's, plus CCSD(T)'s difference from it on a capped cluster."], "members": [{"member": "hydroxylated monoclinic HfO₂(-111), with 2.3 terminal OH and 2.3 bridging OH per nm²", "note": "0.8 per nm²; Mo bonded to the surface's O at 1.95 Å, hydrogen-bonded, with 1 Mo–F bond much stretched; in r²SCAN+rVV10 its class is unchecked against measurements; its own record has a doubt; in RPA+rSE its class is unchecked against measurements", "RPA+rSE": -2.44, "RPA": -2.47, "r²SCAN+rVV10": -2.8, "rev-vdW-DF2": -2.04, "RPBE-D3": -1.39, "HSE06-D3": -2.52, "ωB97M-V": -2.71}, {"member": "hydroxylated monoclinic HfO₂(001), with 7.6 bridging OH per nm²", "note": "0.9 per nm²; Mo bonded to the surface's O at 1.88 Å, hydrogen-bonded; the search also met a lower product of a reaction, at -2.99 eV in r²SCAN+rVV10; in r²SCAN+rVV10 its class is unchecked against measurements; in RPA+rSE its class is unchecked against measurements", "RPA+rSE": -1.43, "RPA": -1.37, "r²SCAN+rVV10": -1.66, "rev-vdW-DF2": -1.13, "RPBE-D3": -0.74, "HSE06-D3": -1.53, "ωB97M-V": -1.63}, {"member": "amorphous HfO₂ with 6.7 OH per nm²", "note": "0.8 per nm²; Mo bonded to the surface's O at 1.74 Å, hydrogen-bonded, with 2 Hf–O and 1 O–H bonds of the slab opened, reaching below the outermost atoms; in r²SCAN+rVV10 its class is unchecked against measurements; in RPA+rSE its class is unchecked against measurements", "RPA+rSE": -2.27, "RPA": -2.54, "r²SCAN+rVV10": -2.64, "rev-vdW-DF2": -2.11, "RPBE-D3": -1.8, "HSE06-D3": -2.51, "ωB97M-V": -2.67}], "agreement": {"margin": 0.05, "all methods": {"on_each_member's_sign": {"agree": 3, "disagree": 0}, "on_each_pair's_order": {"agree": 2, "disagree": 1}}, "RPA against RPA+rSE": {"on_each_member's_sign": {"agree": 3, "disagree": 0}, "on_each_pair's_order": {"agree": 2, "disagree": 1}, "mean_difference": -0.08, "mean_absolute_difference_as_percent_of_the_mean_size": 5.9, "mean_absolute_difference_in_changes_between_members_as_percent_of_their_mean_size": 32.7}, "r²SCAN+rVV10 against RPA+rSE": {"on_each_member's_sign": {"agree": 3, "disagree": 0}, "on_each_pair's_order": {"agree": 3, "disagree": 0}, "mean_difference": -0.32, "mean_absolute_difference_as_percent_of_the_mean_size": 15.6, "mean_absolute_difference_in_changes_between_members_as_percent_of_their_mean_size": 13.9}, "rev-vdW-DF2 against RPA+rSE": {"on_each_member's_sign": {"agree": 3, "disagree": 0}, "on_each_pair's_order": {"agree": 2, "disagree": 1}, "mean_difference": 0.287, "mean_absolute_difference_as_percent_of_the_mean_size": 14.0, "mean_absolute_difference_in_changes_between_members_as_percent_of_their_mean_size": 23.8}, "RPBE-D3 against RPA+rSE": {"on_each_member's_sign": {"agree": 3, "disagree": 0}, "on_each_pair's_order": {"agree": 2, "disagree": 1}, "mean_difference": 0.737, "mean_absolute_difference_as_percent_of_the_mean_size": 36.0, "mean_absolute_difference_in_changes_between_members_as_percent_of_their_mean_size": 57.4}, "HSE06-D3 against RPA+rSE": {"on_each_member's_sign": {"agree": 3, "disagree": 0}, "on_each_pair's_order": {"agree": 2, "disagree": 0, "too_close_to_tell": 1}, "mean_difference": -0.14, "mean_absolute_difference_as_percent_of_the_mean_size": 6.8, "mean_absolute_difference_in_changes_between_members_as_percent_of_their_mean_size": 15.8}, "ωB97M-V against RPA+rSE": {"on_each_member's_sign": {"agree": 3, "disagree": 0}, "on_each_pair's_order": {"agree": 2, "disagree": 0, "too_close_to_tell": 1}, "mean_difference": -0.29, "mean_absolute_difference_as_percent_of_the_mean_size": 14.2, "mean_absolute_difference_in_changes_between_members_as_percent_of_their_mean_size": 19.8}}}]}